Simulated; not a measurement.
{"material": "I4/mmm Bi₂O₂Se(103) on Fm-3m ThO₂(110)", "family": "junctions of semiconductors and insulators", "design": {"substrate": "ThO2", "film": "Bi2O2Se", "fit": 1}, "method": "One abrupt interface between two stoichiometric slabs in vacuum, at 0 K, with the film strained to the substrate. Indices are on the axes of each space group's standard setting. Each crystal was relaxed beforehand in r²SCAN+rVV10 in VASP. The learned potential PET-MAD ranked its faces and endings, and with D3 chose the arrangement, and but for magnetic metals and some other magnets set the film's thinning and inner displacements and each slab's far face, which DFT holds as they are. r²SCAN+rVV10 in our DFT code (PAW, 480 eV, dipole correction) relaxed up to 6 Å on each side of the interface, and the same atoms of each slab alone, for up to three pairs of endings. The values are those of the pair with the highest work of separation less the cost of its two cuts, which is the potential's less what the bare slabs gain in DFT. Band edges are those of the unstrained bulk crystals in HSE06, plus any spin–orbit shift, lined up by the atoms' potentials in each slab's middle, and followed to the interface along any field there. The spin–orbit shifts of Bi₂O₂Se are HSE06's own, on that build. They're how far the whole zone's edges move, against the mean potential, when the coupling is turned on. The spin–orbit shifts of ThO₂ are from r²SCAN in VASP.", "check_against_measurements": {"summary": "The valence offsets were compared with published measurements on 103 pairs, whatever face was measured, and the conduction offsets on 40, many of them derived from measured gaps. They were 0.91 and 0.93 eV off (root mean square). Half of the valence offsets were within 0.38 eV, but 19 missed by over 1 eV, and the worst by 3.9 eV. Sorted afterwards, those with a face that is said to be made neutral by a partly filled plane, or with a warning of a field, did no better than predicting no change, and those with a gap of over 6 eV were about 1.2 eV off. The work and the dipole are unchecked. About a fifth of the library was added after this comparison: most of its magnets, ordered alloys and semimetals, every crystal of over 24 atoms, and those with Pr, Nd or a noble gas.", "properties": {"valence offset": {"bar": "missed, with a mean error in a change of 0.92 eV, against a bar of 0.35 and 1.76 for predicting no change", "least_change_taken_as_resolved": "0.95 eV"}, "conduction offset": {"bar": "missed, with a mean error in a change of 0.70 eV, against a bar of 0.35 and 1.42 for predicting no change", "least_change_taken_as_resolved": "0.95 eV"}}}, "known_limit": "Our DFT code often warns that a k-mesh, which is shifted off Γ, lacks the crystal's symmetry. For 107 bulk crystals with that warning, the HSE06 gaps were within 0.1 eV of VASP's. Its effect on the slabs is untested.", "warnings": ["Nothing tests how far the two crystals would react in time, or whether this interface could be grown. Other faces, endings or oxygen contents can give very different values."], "caution": "Some of these results are doubtful; see the notes after them.", "substrate": {"formula": "ThO2", "space_group": "Fm-3m", "lattice_lengths_A": [5.59, 5.59, 5.59], "face": "(110)", "cells_in_the_ending": 1, "outer_planes_before_relaxing": "ThO₂, ThO₂ at 2.0 Å", "on_the_relaxed_bare_face": "each element's outermost atom lies at a depth of 0.0 Å for O and 0.1 Å for Th", "hse06_gap_eV": 6.03, "r2scan_rvv10_gap_without_spin_orbit_coupling_eV": 4.88, "spin_orbit_coupling_included": true, "bare_ionisation_energy_eV": 5.78, "bare_electron_affinity_eV": -0.24}, "film": {"formula": "Bi2O2Se", "space_group": "I4/mmm", "lattice_lengths_A": [3.884, 3.884, 12.224], "face": "(103)", "cells_in_the_ending": 1, "outer_planes_before_relaxing": "O, BiSe at 0.6 Å, Bi at 0.9 Å, O at 1.4 Å", "on_the_relaxed_bare_face": "each element's outermost atom lies at a depth of 0.0 Å for O, 0.6 Å for Bi and 0.8 Å for Se", "note": "The lattice lengths are the unstrained crystal's, and the bare levels the strained film's.", "hse06_gap_eV": 0.86, "r2scan_rvv10_gap_without_spin_orbit_coupling_eV": 0.85, "spin_orbit_coupling_included": true, "bare_ionisation_energy_eV": 5.48, "bare_electron_affinity_eV": 4.62}, "fit": "2 cells of Bi₂O₂Se(103) on 3 of ThO₂(110), with [010] along [1-10], in 66.3 Å² and 170 atoms; the film is strained by +1.8% and −0.7% in the plane and +0.0% along its normal", "values": {"valence_offset_eV": 1.57, "conduction_offset_eV": -3.6, "work_of_separation_J_per_m2": 0.85, "shortest_distance_across_A": 2.27, "interface_dipole_eV": 1.26, "alignment": "straddling (type I), with the lower conduction edge in Bi₂O₂Se and the higher valence edge in Bi₂O₂Se"}, "standard_errors": {}, "definitions": {"valence_offset_eV": "The film's valence edge less the substrate's.", "conduction_offset_eV": "The film's conduction edge less the substrate's.", "work_of_separation_J_per_m2": "The energy to part the interface into two relaxed slabs, with the film still strained.", "shortest_distance_across_A": "The shortest distance between an atom of the substrate and one of the film.", "interface_dipole_eV": "How far joining raises the film's levels against the substrate's, from where a common vacuum level puts them."}, "search": ["the learned potential PET-MAD, with D3's dispersion, relaxed 32 placings, and has a work of separation of 0.83 J/m² for this one", "ThO₂ ends, before relaxing and in one cell of its face, in ThO₂, ThO₂ at 2.0 Å", "Bi₂O₂Se ends, before relaxing and in one cell of its face, in O, BiSe at 0.6 Å, Bi at 0.9 Å, O at 1.4 Å"], "other_endings": [], "bonding": "shortest distance across 2.27 Å (Bi–O, the film's atom first); contacts within 1.17 times their covalent radii and 0.7 Å of both atoms' shortest: Bi–O 1.5 per nm² at 2.27 Å, O–Th 3.0 per nm² at 2.32–2.82 Å, Se–Th 3.0 per nm² at 3.24–3.46 Å", "structure": {"cell_A": [[3.952, 0.0, 0.0], [0.0, 16.769, 0.0], [0.0, 0.0, 53.76]], "symbols": "Th O O Th O O Th O O Th O O Th O O Th O O Th O O Th O O Th O O Th O O Th O O Th O O Th O O Th O O Th O O Th O O Th O O Th O O Th O O Th O O Th O O Th O O Th O O Th O O Th O O Th O O Th O O Th O O Th O O Th O O O Bi Se Bi O O Bi Se Bi O O Bi Se Bi O O Bi Se Bi O O Bi Se Bi O O Bi Se Bi O O Bi Se Bi O O Bi Se Bi O O Bi Se Bi O O Bi Se Bi O O Bi Se Bi O O Bi Se Bi O O Bi Se Bi O O Bi Se Bi O O Bi Se Bi O O Bi Se Bi O", "substrate_atoms": 90, "positions_from_the_learned_potential_A": [[1.98, 2.79, 6.62], [0.0, 4.1, 6.51], [0.0, 1.47, 6.51], [0.0, 16.76, 8.29], [1.98, 1.41, 8.41], [1.98, 4.17, 8.41], [1.98, 2.79, 10.41], [3.95, 4.19, 10.38], [3.95, 1.4, 10.39], [0.0, 0.0, 12.36], [1.98, 1.4, 12.36], [1.98, 4.19, 12.36], [1.98, 2.79, 14.33], [0.0, 4.19, 14.33], [0.0, 1.4, 14.33], [0.0, 0.0, 16.31], [1.98, 1.4, 16.31], [1.98, 4.19, 16.31], [1.98, 2.79, 18.28], [0.0, 4.19, 18.28], [0.0, 1.4, 18.28], [0.04, 16.77, 20.29], [2.02, 1.41, 20.29], [1.96, 4.18, 20.27], [2.01, 2.77, 22.38], [3.93, 4.2, 22.29], [0.09, 1.38, 22.25], [0.21, 16.73, 24.16], [2.14, 1.33, 24.12], [1.87, 4.28, 24.44], [1.98, 8.38, 6.62], [0.0, 9.69, 6.51], [0.0, 7.06, 6.51], [0.0, 5.59, 8.29], [1.98, 7.0, 8.41], [1.98, 9.76, 8.41], [1.98, 8.38, 10.41], [3.95, 9.78, 10.38], [3.95, 6.98, 10.39], [0.0, 5.59, 12.36], [1.98, 6.99, 12.36], [1.98, 9.78, 12.36], [1.98, 8.38, 14.33], [0.0, 9.78, 14.33], [0.0, 6.99, 14.33], [0.0, 5.59, 16.31], [1.98, 6.99, 16.31], [1.98, 9.78, 16.31], [1.98, 8.38, 18.28], [0.0, 9.78, 18.28], [0.0, 6.99, 18.28], [3.93, 5.57, 20.24], [1.93, 6.97, 20.19], [1.94, 9.81, 20.2], [1.88, 8.42, 22.18], [3.86, 9.81, 22.14], [3.83, 7.03, 22.11], [3.83, 5.75, 24.06], [1.81, 6.97, 23.95], [1.87, 9.85, 23.97], [1.98, 13.97, 6.62], [0.0, 15.28, 6.51], [0.0, 12.65, 6.51], [0.0, 11.18, 8.29], [1.98, 12.59, 8.41], [1.98, 15.35, 8.41], [1.98, 13.97, 10.41], [3.95, 15.37, 10.38], [3.95, 12.57, 10.39], [0.0, 11.18, 12.36], [1.98, 12.58, 12.36], [1.98, 15.37, 12.36], [1.98, 13.97, 14.33], [0.0, 15.37, 14.33], [0.0, 12.58, 14.33], [0.0, 11.18, 16.31], [1.98, 12.58, 16.31], [1.98, 15.37, 16.31], [1.98, 13.97, 18.28], [0.0, 15.37, 18.28], [0.0, 12.58, 18.28], [3.94, 11.21, 20.24], [1.98, 12.59, 20.25], [2.02, 15.37, 20.27], [2.04, 13.97, 22.37], [0.12, 15.37, 22.24], [0.01, 12.54, 22.26], [3.84, 11.1, 24.07], [1.95, 12.51, 24.23], [2.18, 15.46, 24.1], [2.74, 11.88, 47.25], [2.75, 14.05, 46.7], [0.88, 16.57, 46.42], [0.5, 10.96, 46.39], [0.8, 13.18, 45.91], [2.82, 14.39, 44.51], [2.82, 16.65, 44.09], [2.97, 10.94, 43.88], [0.82, 13.54, 43.59], [0.86, 15.73, 43.1], [2.86, 0.31, 41.72], [0.88, 10.94, 41.17], [2.86, 13.58, 41.03], [0.88, 16.16, 40.87], [0.88, 1.66, 40.33], [0.88, 11.36, 38.91], [0.88, 13.6, 38.36], [2.86, 16.24, 38.22], [2.86, 10.43, 38.06], [2.86, 12.71, 37.52], [0.88, 14.02, 36.1], [0.88, 16.26, 35.55], [0.88, 10.52, 35.4], [2.86, 13.09, 35.25], [2.86, 15.37, 34.71], [0.88, 16.68, 33.29], [2.86, 10.54, 32.74], [0.88, 13.18, 32.59], [2.86, 15.75, 32.44], [2.86, 1.26, 31.9], [2.82, 10.98, 30.47], [2.74, 13.18, 30.07], [0.86, 15.81, 29.78], [2.94, 1.7, 29.69], [0.8, 12.39, 29.11], [2.69, 13.71, 27.72], [2.44, 15.88, 27.38], [0.85, 1.77, 27.05], [0.77, 12.87, 26.9], [0.62, 15.19, 26.36], [0.77, 3.49, 47.25], [0.77, 5.66, 46.7], [2.85, 8.19, 46.42], [2.47, 2.58, 46.39], [2.78, 4.8, 45.91], [0.84, 6.0, 44.51], [0.84, 8.27, 44.09], [1.0, 2.56, 43.88], [2.79, 5.16, 43.59], [2.84, 7.35, 43.1], [0.88, 8.69, 41.72], [2.86, 2.56, 41.17], [0.88, 5.2, 41.03], [2.86, 7.77, 40.87], [2.86, 10.04, 40.33], [2.86, 2.97, 38.91], [2.86, 5.22, 38.36], [0.88, 7.86, 38.22], [0.88, 2.05, 38.06], [0.88, 4.32, 37.52], [2.86, 5.63, 36.1], [2.86, 7.88, 35.55], [2.86, 2.13, 35.4], [0.88, 4.71, 35.25], [0.88, 6.98, 34.71], [2.86, 8.29, 33.29], [0.88, 2.16, 32.74], [2.86, 4.8, 32.59], [0.88, 7.37, 32.44], [0.88, 9.64, 31.9], [0.92, 2.55, 30.48], [0.98, 4.8, 29.86], [2.93, 7.44, 29.65], [0.72, 10.08, 29.52], [2.94, 3.85, 29.12], [1.18, 5.2, 27.63], [1.59, 7.32, 27.11], [2.91, 10.37, 27.08], [2.62, 3.85, 26.68], [3.35, 6.55, 26.2]], "relaxed_positions_A": [[1.98, 2.79, 6.62], [0.0, 4.1, 6.51], [0.0, 1.47, 6.51], [0.0, 16.76, 8.29], [1.98, 1.41, 8.41], [1.98, 4.17, 8.41], [1.98, 2.79, 10.41], [3.95, 4.19, 10.38], [3.95, 1.4, 10.39], [0.0, 0.0, 12.36], [1.98, 1.4, 12.36], [1.98, 4.19, 12.36], [1.98, 2.79, 14.33], [0.0, 4.19, 14.33], [0.0, 1.4, 14.33], [0.0, 0.0, 16.31], [1.98, 1.4, 16.31], [1.98, 4.19, 16.31], [1.98, 2.79, 18.28], [0.0, 4.19, 18.28], [0.0, 1.4, 18.28], [0.04, 16.76, 20.26], [2.02, 1.4, 20.29], [1.97, 4.18, 20.28], [2.02, 2.76, 22.32], [3.94, 4.2, 22.3], [0.09, 1.38, 22.24], [0.19, 16.76, 24.14], [2.13, 1.36, 24.12], [1.88, 4.29, 24.48], [1.98, 8.38, 6.62], [0.0, 9.69, 6.51], [0.0, 7.06, 6.51], [0.0, 5.59, 8.29], [1.98, 7.0, 8.41], [1.98, 9.76, 8.41], [1.98, 8.38, 10.41], [3.95, 9.78, 10.38], [3.95, 6.98, 10.39], [0.0, 5.59, 12.36], [1.98, 6.99, 12.36], [1.98, 9.78, 12.36], [1.98, 8.38, 14.33], [0.0, 9.78, 14.33], [0.0, 6.99, 14.33], [0.0, 5.59, 16.31], [1.98, 6.99, 16.31], [1.98, 9.78, 16.31], [1.98, 8.38, 18.28], [0.0, 9.78, 18.28], [0.0, 6.99, 18.28], [3.93, 5.57, 20.22], [1.94, 6.97, 20.21], [1.94, 9.81, 20.21], [1.88, 8.41, 22.18], [3.86, 9.79, 22.16], [3.86, 7.02, 22.13], [3.86, 5.76, 24.06], [1.83, 6.98, 24.02], [1.85, 9.86, 23.99], [1.98, 13.97, 6.62], [0.0, 15.28, 6.51], [0.0, 12.65, 6.51], [0.0, 11.18, 8.29], [1.98, 12.59, 8.41], [1.98, 15.35, 8.41], [1.98, 13.97, 10.41], [3.95, 15.37, 10.38], [3.95, 12.57, 10.39], [0.0, 11.18, 12.36], [1.98, 12.58, 12.36], [1.98, 15.37, 12.36], [1.98, 13.97, 14.33], [0.0, 15.37, 14.33], [0.0, 12.58, 14.33], [0.0, 11.18, 16.31], [1.98, 12.58, 16.31], [1.98, 15.37, 16.31], [1.98, 13.97, 18.28], [0.0, 15.37, 18.28], [0.0, 12.58, 18.28], [3.93, 11.21, 20.23], [1.97, 12.59, 20.29], [2.03, 15.37, 20.29], [2.03, 13.98, 22.37], [0.11, 15.36, 22.26], [-0.01, 12.55, 22.32], [3.81, 11.05, 24.09], [1.92, 12.53, 24.4], [2.18, 15.48, 24.12], [2.8, 11.9, 47.26], [2.8, 14.06, 46.72], [0.93, 16.59, 46.43], [0.55, 10.98, 46.4], [0.85, 13.2, 45.92], [2.87, 14.4, 44.52], [2.87, 16.67, 44.1], [3.03, 10.96, 43.89], [0.87, 13.56, 43.61], [0.92, 15.75, 43.12], [2.91, 0.33, 41.73], [0.94, 10.96, 41.18], [2.91, 13.6, 41.04], [0.94, 16.17, 40.89], [0.94, 1.68, 40.34], [0.94, 11.37, 38.92], [0.94, 13.62, 38.37], [2.91, 16.26, 38.23], [2.91, 10.45, 38.08], [2.91, 12.72, 37.53], [0.94, 14.04, 36.11], [0.94, 16.28, 35.56], [0.93, 10.54, 35.42], [2.91, 13.11, 35.26], [2.91, 15.39, 34.72], [0.94, 16.7, 33.3], [2.91, 10.56, 32.75], [0.93, 13.2, 32.61], [2.91, 15.77, 32.45], [2.91, 1.28, 31.91], [2.88, 10.97, 30.5], [2.8, 13.14, 30.0], [0.95, 15.81, 29.8], [2.99, 1.73, 29.7], [0.86, 12.36, 29.1], [2.75, 13.71, 27.7], [2.46, 15.88, 27.39], [0.85, 1.72, 27.06], [0.96, 12.89, 26.79], [0.68, 15.15, 26.4], [0.82, 3.51, 47.26], [0.83, 5.68, 46.72], [2.91, 8.21, 46.43], [2.53, 2.6, 46.4], [2.83, 4.81, 45.92], [0.9, 6.02, 44.52], [0.9, 8.28, 44.1], [1.05, 2.58, 43.89], [2.85, 5.17, 43.61], [2.89, 7.37, 43.12], [0.94, 8.71, 41.73], [2.91, 2.58, 41.18], [0.93, 5.21, 41.04], [2.91, 7.79, 40.89], [2.91, 10.06, 40.34], [2.91, 2.99, 38.92], [2.91, 5.24, 38.37], [0.93, 7.88, 38.23], [0.94, 2.07, 38.08], [0.94, 4.34, 37.53], [2.91, 5.65, 36.11], [2.91, 7.9, 35.56], [2.91, 2.15, 35.42], [0.94, 4.73, 35.26], [0.94, 7.0, 34.72], [2.91, 8.31, 33.3], [0.94, 2.18, 32.75], [2.91, 4.81, 32.61], [0.94, 7.39, 32.45], [0.94, 9.66, 31.91], [0.97, 2.56, 30.51], [1.04, 4.83, 29.78], [2.94, 7.43, 29.67], [0.78, 10.09, 29.5], [2.99, 3.85, 29.11], [1.24, 5.19, 27.58], [1.69, 7.35, 27.04], [2.93, 10.35, 27.12], [2.57, 3.78, 26.58], [3.47, 6.6, 26.2]], "largest_force_eV_per_A": 0.068}, "notes_on_the_results": {"warnings": ["The comparison with measurements had no search of the whole zone, and took every spin–orbit shift from r²SCAN, so it doesn't test how the edges of Bi₂O₂Se are found here."]}, "run_times": ["structure search with the learned potential PET-MAD and D3 (170 atoms): 448 s on 16 vCPUs (AMD EPYC).", "r²SCAN+rVV10 potentials and edges of a bulk crystal in our DFT code, 2 runs (3 to 5 atoms): 4 to 5 s each on 16 vCPUs (AMD EPYC).", "HSE06 band edges of a bulk crystal in our DFT code, 2 runs (3 to 5 atoms): 6 s each on 16 vCPUs (AMD EPYC).", "r²SCAN+rVV10 relaxation of a slab in our DFT code, 3 runs (80 to 170 atoms): 135 to 2,199 s each on 16 vCPUs (Intel Xeon).", "r²SCAN+rVV10 single point of a slab in our DFT code, 3 runs (80 to 170 atoms): 75 to 317 s each on 16 vCPUs (Intel Xeon).", "HSE06 band edges of ThO₂, at listed points and over the zone, in our DFT code (3 atoms): 9 s on 16 vCPUs (Intel Xeon).", "HSE06 band edges of Bi₂O₂Se, at listed points and over the zone, in our DFT code (5 atoms): 14 s on 16 vCPUs (AMD EPYC).", "HSE06 band edges of Bi₂O₂Se over the zone, without and with spin–orbit coupling, each started from r²SCAN, in our DFT code (5 atoms): 34 s on 16 vCPUs (Intel Xeon)."]}